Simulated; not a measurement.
{"formula": "CaPt3Si", "space_group": "I4mm", "property": "orbital make-up of the electronic states", "method": {"name": "r²SCAN, with Löwdin's projections of the states", "program": "our DFT code", "known_error": "In our tests on 61 crystals, our DFT code and VASP agreed within 0.05 eV on a centre and 1 point on a share nine times in ten, but another choice of orbitals often changes a share by 10 to 60% of itself, and typically moves a centre by 0.1 eV, or by 0.3 for an early metal's d and 0.7 for a metal's p."}, "notes": ["Our DFT code projects the states on free atoms' orbitals, made orthogonal by Löwdin's method, and our own script averages over energy, so counts and shares are approximate.", "A shell's centre is the mean energy of the middle 80% of its filled states, over all its element's atoms, and its marks are the means around their 10% and 90% points. Its count includes its share of the bonds, so a formally empty shell has one too.", "Energies are from the Fermi level, and states are counted down to −12 eV, or −17 for Si 3p. A shell may have gaps between its marks, so its centre is a mean and needn't be a level. Weight in a distant band can pull a mark far out, and the centre too.", "Densities of states are of both spins, and are converged to about 5%, except beside narrow peaks and in dips. Those at the Fermi level are averaged over about 0.1 eV, so beside a steep edge they take in its tail.", "The rest of the states lies in shells that aren't named, such as most elements' outer s, or in no orbital, as between the atoms. Most metals' empty p shells aren't projected on, so their neighbours' counts and shares take in part of that weight.", "The empty d shell of Ca is projected on for the shares, and not for the counts.", "The d shell of Ca is wide enough to take in part of the neighbours' states, so its weight at the Fermi level can be too high.", "These states are calculated without spin–orbit coupling, which would split Pt 5d."], "values": {"filled_shells": {"Pt 5d": {"electrons_per_atom": 9.1, "centre_eV": -3.71, "lower_mark_eV": -5.9, "upper_mark_eV": -1.7}, "Si 3p": {"electrons_per_atom": 2.9, "centre_eV": -4.75, "lower_mark_eV": -6.9, "upper_mark_eV": -1.2}}, "states_at_the_fermi_level_per_eV_per_atom": 0.21, "mean_states_per_eV_per_atom_in_ranges_from_the_fermi_level": {"−1.5 to 0 eV": 0.34, "−0.3 to 0 eV": 0.17, "0 to 0.3 eV": 0.31, "0 to 1.5 eV": 0.41}, "shares_at_the_fermi_level_percent": {"Pt 5d": 34, "Si 3p": 27, "Ca 3d": 13, "the rest": 26}, "states_at_the_fermi_level_per_eV_per_atom_of_its_element": {"Ca 3d": 0.14, "Pt 5d": 0.12, "Si 3p": 0.28}}, "structure": {"cell": {"a": 4.048, "c": 10.847}, "sites": [["Ca", "2a", 0, 0, 0], ["Pt", "2a", 0, 0, 0.4239], ["Pt", "4b", 0, 0.5, 0.2464], ["Si", "2a", 0, 0, 0.6312]], "relaxed_in": "r²SCAN", "starting_structure": "a guess, made by putting other elements into another crystal's structure, and relaxing or resizing it with learned potentials"}, "ground_state": {"method": "r²SCAN", "program": "our DFT code", "energy_above_hull_meV_per_atom": 0, "magnetic_order": "none"}, "notes_on_the_results": {"notes": ["Within 1.5 eV of the Fermi level the density of states, per eV and atom and averaged over about 0.1 eV, is highest (0.89) at the lower end of that range. Within 1.5 eV of the Fermi level it is lowest (0.16) at −0.20 eV."]}, "run_times": {"this_property": ["Our DFT code, r²SCAN single point with density of states, 2 runs (5 atoms, 9×9×9 k-mesh, 17×17×17 k-mesh for the density of states): 42 to 56 s each on 4 vCPUs (AMD EPYC).", "Of these, the runs added for the analysis of the shells (methods run: r²SCAN) used 3.7 vCPU-minutes.", "Of these, the runs added for the analysis of the Fermi level (methods run: r²SCAN) used 2.8 vCPU-minutes.", "A calculation may also rest on runs that weren't added for it."]}}